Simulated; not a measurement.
{"material": "Fddd BaAu₂P₄(001) on F-43m ZnS(110)", "family": "junctions of semiconductors and insulators", "design": {"substrate": "ZnS", "film": "BaAu2P4", "fit": 1}, "method": "One abrupt interface between two stoichiometric slabs in vacuum, at 0 K, with the film strained to the substrate. Indices are on the axes of each space group's standard setting. Each crystal was relaxed beforehand in r²SCAN+rVV10 in VASP. The learned potential PET-MAD ranked its faces and endings, and with D3 chose the arrangement, and but for magnetic metals and some other magnets set the film's thinning and inner displacements and each slab's far face, which DFT holds as they are. r²SCAN+rVV10 in our DFT code (PAW, 480 eV, dipole correction) relaxed up to 6 Å on each side of the interface, and the same atoms of each slab alone, for up to three pairs of endings. The values are those of the pair with the highest work of separation less the cost of its two cuts, which is the potential's less what the bare slabs gain in DFT. That pair's bare film is then compared, by its shape, with a table, made once beforehand, of the substrates that this library's calculations relaxed for the same cut of its face. Here the most like of them lies clearly above the lowest in a cell that tiles this one, of those with no more paired anions. So the film is also started from that lowest slab, strained to fit, and relaxed and run in the same way as the search's. It ends 0.16 J/m² lower, so the work of separation, the film's bare levels and the dipole are that film's. The field that carries the film's band edges to the interface in the joined cell is still fitted with the search's own film. Band edges are those of the unstrained bulk crystals in HSE06, plus any spin–orbit shift, lined up by the atoms' potentials in each slab's middle, and followed to the interface along any field there. The spin–orbit shifts of ZnS and BaAu₂P₄ are from r²SCAN in VASP.", "check_against_measurements": {"summary": "The valence offsets were compared with published measurements on 103 pairs, whatever face was measured, and the conduction offsets on 40, many of them derived from measured gaps. They were 0.91 and 0.93 eV off (root mean square). Half of the valence offsets were within 0.38 eV, but 19 missed by over 1 eV, and the worst by 3.9 eV. Sorted afterwards, those with a face that is said to be made neutral by a partly filled plane, or with a warning of a field, did no better than predicting no change, and those with a gap of over 6 eV were about 1.2 eV off. The work and the dipole are unchecked. About a fifth of the library was added after this comparison: most of its magnets, ordered alloys and semimetals, every crystal of over 24 atoms, and those with Pr, Nd or a noble gas.", "properties": {"valence offset": {"bar": "missed, with a mean error in a change of 0.92 eV, against a bar of 0.35 and 1.76 for predicting no change", "least_change_taken_as_resolved": "0.95 eV"}, "conduction offset": {"bar": "missed, with a mean error in a change of 0.70 eV, against a bar of 0.35 and 1.42 for predicting no change", "least_change_taken_as_resolved": "0.95 eV"}}}, "known_limit": "Our DFT code often warns that a k-mesh, which is shifted off Γ, lacks the crystal's symmetry. For 107 bulk crystals with that warning, the HSE06 gaps were within 0.1 eV of VASP's. Its effect on the slabs is untested.", "warnings": ["Nothing tests how far the two crystals would react in time, or whether this interface could be grown. Other faces, endings or oxygen contents can give very different values."], "caution": "Some of these results are doubtful; see the notes after them.", "substrate": {"formula": "ZnS", "space_group": "F-43m", "lattice_lengths_A": [5.37, 5.37, 5.37], "face": "(110)", "cells_in_the_ending": 1, "outer_planes_before_relaxing": "ZnS, ZnS at 1.9 Å", "on_the_relaxed_bare_face": "each element's outermost atom lies at a depth of 0.0 Å for S and 0.6 Å for Zn", "hse06_gap_eV": 3.4, "r2scan_rvv10_gap_without_spin_orbit_coupling_eV": 2.7, "spin_orbit_coupling_included": true, "bare_ionisation_energy_eV": 6.79, "bare_electron_affinity_eV": 3.39}, "film": {"formula": "BaAu2P4", "space_group": "Fddd", "lattice_lengths_A": [6.518, 8.895, 21.862], "face": "(001)", "cells_in_the_ending": 1, "outer_planes_before_relaxing": "AuP₂, Ba at 1.9 Å", "on_the_relaxed_bare_face": "each element's outermost atom lies at a depth of 0.0 Å for P, 0.9 Å for Au and 0.9 Å for Ba", "note": "The lattice lengths are the unstrained crystal's, and the bare levels the strained film's.", "hse06_gap_eV": 0.75, "r2scan_rvv10_gap_without_spin_orbit_coupling_eV": 0.48, "spin_orbit_coupling_included": true, "bare_ionisation_energy_eV": 5.01, "bare_electron_affinity_eV": 4.26}, "fit": "2 cells of BaAu₂P₄(001) on 3 of ZnS(110), with [100] along [1-1-2], in 61.2 Å² and 130 atoms; the film is strained by +4.6% and +0.9% in the plane and −2.4% along its normal", "values": {"valence_offset_eV": 1.14, "conduction_offset_eV": -1.51, "work_of_separation_J_per_m2": 0.77, "shortest_distance_across_A": 2.21, "interface_dipole_eV": -0.64, "alignment": "straddling (type I), with the lower conduction edge in BaAu₂P₄ and the higher valence edge in BaAu₂P₄"}, "standard_errors": {}, "definitions": {"valence_offset_eV": "The film's valence edge less the substrate's.", "conduction_offset_eV": "The film's conduction edge less the substrate's.", "work_of_separation_J_per_m2": "The energy to part the interface into two relaxed slabs, with the film still strained.", "shortest_distance_across_A": "The shortest distance between an atom of the substrate and one of the film.", "interface_dipole_eV": "How far joining raises the film's levels against the substrate's, from where a common vacuum level puts them."}, "search": ["the learned potential PET-MAD, with D3's dispersion, relaxed 32 placings, and has a work of separation of 0.97 J/m² for this one, against its own bare slabs", "ZnS ends, before relaxing and in one cell of its face, in ZnS, ZnS at 1.9 Å", "BaAu₂P₄ ends, before relaxing and in one cell of its face, in AuP₂, Ba at 1.9 Å"], "other_endings": [], "bonding": "shortest distance across 2.21 Å (P–S, the film's atom first); contacts within 1.17 times their covalent radii and 0.7 Å of both atoms' shortest: P–S 1.6 per nm² at 2.21 Å, P–Zn 3.3 per nm² at 2.33–2.39 Å, Au–Zn 1.6 per nm² at 2.65 Å, Ba–S 1.6 per nm² at 3.28 Å", "structure": {"cell_A": [[3.798, 5.37, 0.0], [-7.595, 5.37, 0.0], [0.0, 0.0, 57.6]], "symbols": "Zn S Zn S Zn S Zn S Zn S Zn S Zn S Zn S Zn S Zn S Zn S Zn S Zn S Zn S Zn S Zn S Zn S Zn S Zn S Zn S Zn S Zn S Zn S Zn S Zn S Zn S Zn S Zn S Zn S Zn S Au P P Ba P P Au Au P P Ba P P Au Au P P Ba P P Au Au P P Ba P P Au Au P P Ba P P Au Au P P Ba P P Au Au P P Ba P P Au Au P P Ba P P Au Au P P Ba P P Au Au P P Ba P P Au", "substrate_atoms": 60, "positions_from_the_learned_potential_A": [[-1.9, 8.44, 7.58], [-3.8, 4.12, 7.02], [-3.8, 5.37, 8.96], [-1.9, 6.71, 9.06], [-1.9, 8.07, 10.96], [-3.8, 9.42, 10.91], [-3.8, 5.37, 12.83], [-1.9, 6.71, 12.83], [-1.9, 8.06, 14.73], [-3.8, 4.03, 14.73], [-3.8, 5.37, 16.63], [-1.9, 6.71, 16.63], [-1.9, 8.06, 18.53], [-3.8, 9.4, 18.53], [-3.8, 5.31, 20.48], [-1.93, 6.7, 20.45], [-1.9, 7.87, 22.47], [-3.72, 9.38, 22.26], [-3.87, 5.19, 24.33], [-1.96, 6.54, 24.39], [1.9, 3.07, 7.58], [-3.8, 9.49, 7.02], [-3.8, 10.74, 8.96], [-5.7, 6.71, 9.06], [1.9, 2.7, 10.96], [0.0, 4.05, 10.91], [-3.8, 10.74, 12.83], [-5.7, 6.71, 12.83], [1.9, 2.69, 14.73], [-3.8, 9.4, 14.73], [0.0, 0.0, 16.63], [-5.7, 6.71, 16.63], [-5.7, 8.06, 18.53], [0.0, 4.03, 18.53], [0.01, 0.03, 20.38], [-5.67, 6.71, 20.41], [1.89, 2.84, 22.16], [-0.01, 4.1, 22.29], [-0.05, 0.2, 23.92], [-5.67, 6.83, 24.03], [-1.9, 3.07, 7.58], [-0.0, 4.12, 7.02], [0.0, 5.37, 8.96], [-1.9, 1.34, 9.06], [-1.9, 2.7, 10.96], [-3.8, 4.05, 10.91], [-0.0, 5.37, 12.83], [1.9, 6.71, 12.83], [-1.9, 2.69, 14.73], [-0.0, 4.03, 14.73], [-0.0, 5.37, 16.63], [1.9, 6.71, 16.63], [-1.9, 2.69, 18.53], [-3.8, 4.03, 18.53], [-0.01, 5.41, 20.4], [-1.89, 1.36, 20.45], [-1.87, 2.71, 22.37], [-3.85, 3.94, 22.38], [0.09, 5.39, 24.25], [-1.85, 1.45, 24.3], [-5.5, 6.47, 50.37], [-5.44, 4.13, 49.84], [2.1, 3.43, 50.58], [-2.64, 6.06, 49.06], [1.54, 2.28, 47.33], [-5.55, 3.98, 47.36], [-3.94, 8.59, 47.15], [2.71, 5.88, 45.56], [-0.81, 6.77, 45.38], [0.53, 5.0, 45.39], [-3.95, 8.56, 43.72], [0.91, 5.57, 42.05], [-1.2, 6.2, 42.05], [0.8, 3.2, 41.88], [-3.95, 8.56, 40.21], [-4.05, 6.19, 40.05], [-0.04, 0.2, 40.05], [-1.1, 8.56, 38.38], [3.37, 4.99, 36.71], [-3.65, 6.77, 36.71], [-5.84, 5.88, 36.54], [-1.09, 8.57, 34.89], [-4.6, 9.45, 34.72], [-3.27, 7.68, 34.72], [-0.15, 5.88, 33.05], [-2.89, 8.26, 31.39], [-5.0, 8.88, 31.38], [-3.0, 5.88, 31.22], [-5.73, 5.94, 29.57], [-2.22, 9.0, 29.45], [1.91, 2.91, 29.39], [2.88, 5.9, 27.71], [-5.49, 8.0, 25.9], [-5.01, 4.57, 26.35], [-3.35, 9.07, 25.77], [0.19, 6.47, 50.37], [0.26, 4.13, 49.84], [-3.6, 3.43, 50.58], [-0.74, 0.69, 49.06], [-0.36, 7.65, 47.33], [0.15, 3.98, 47.36], [-2.04, 3.22, 47.15], [-2.99, 5.88, 45.56], [-6.5, 6.77, 45.38], [-5.17, 5.0, 45.39], [-2.05, 3.19, 43.72], [-4.78, 5.57, 42.05], [-6.9, 6.2, 42.05], [-1.1, 8.57, 41.88], [-2.05, 3.19, 40.21], [1.65, 6.19, 40.05], [-1.93, 5.57, 40.05], [0.8, 3.19, 38.38], [-2.33, 4.99, 36.71], [-1.76, 1.4, 36.71], [-0.15, 5.88, 36.54], [0.81, 3.2, 34.89], [-2.7, 4.08, 34.72], [-1.37, 2.31, 34.72], [-5.85, 5.88, 33.05], [-0.99, 2.89, 31.39], [-3.1, 3.51, 31.38], [2.7, 5.88, 31.22], [-0.16, 5.84, 29.61], [-0.21, 3.51, 29.42], [-0.21, 8.16, 29.41], [-2.76, 6.39, 27.54], [-3.77, 2.96, 27.18], [0.62, 4.17, 26.16], [-1.56, 3.43, 26.55]], "relaxed_positions_A": [[-1.9, 8.44, 7.58], [-3.8, 4.12, 7.02], [-3.8, 5.37, 8.96], [-1.9, 6.71, 9.06], [-1.9, 8.07, 10.96], [-3.8, 9.42, 10.91], [-3.8, 5.37, 12.83], [-1.9, 6.71, 12.83], [-1.9, 8.06, 14.73], [-3.8, 4.03, 14.73], [-3.8, 5.37, 16.63], [-1.9, 6.71, 16.63], [-1.9, 8.06, 18.53], [-3.8, 9.4, 18.53], [-3.8, 5.32, 20.48], [-1.94, 6.71, 20.45], [-1.91, 7.89, 22.48], [-3.73, 9.39, 22.27], [-3.86, 5.21, 24.32], [-1.97, 6.58, 24.4], [1.9, 3.07, 7.58], [-3.8, 9.49, 7.02], [-3.8, 10.74, 8.96], [-5.7, 6.71, 9.06], [1.9, 2.7, 10.96], [0.0, 4.05, 10.91], [-3.8, 10.74, 12.83], [-5.7, 6.71, 12.83], [1.9, 2.69, 14.73], [-3.8, 9.4, 14.73], [0.0, 0.0, 16.63], [-5.7, 6.71, 16.63], [-5.7, 8.06, 18.53], [0.0, 4.03, 18.53], [0.01, 0.03, 20.39], [-5.68, 6.72, 20.42], [1.88, 2.84, 22.18], [-0.02, 4.11, 22.28], [-0.05, 0.18, 23.96], [-5.69, 6.84, 24.06], [-1.9, 3.07, 7.58], [-0.0, 4.12, 7.02], [0.0, 5.37, 8.96], [-1.9, 1.34, 9.06], [-1.9, 2.7, 10.96], [-3.8, 4.05, 10.91], [0.0, 5.37, 12.83], [1.9, 6.71, 12.83], [-1.9, 2.69, 14.73], [0.0, 4.03, 14.73], [0.0, 5.37, 16.63], [1.9, 6.71, 16.63], [-1.9, 2.69, 18.53], [-3.8, 4.03, 18.53], [-0.02, 5.42, 20.39], [-1.89, 1.37, 20.44], [-1.87, 2.72, 22.36], [-3.85, 3.95, 22.38], [0.09, 5.41, 24.23], [-1.86, 1.46, 24.28], [-5.46, 6.45, 50.45], [-5.39, 4.12, 49.92], [2.15, 3.42, 50.66], [-2.59, 6.05, 49.14], [1.58, 2.27, 47.41], [-5.5, 3.97, 47.44], [-3.89, 8.57, 47.23], [2.75, 5.87, 45.64], [-0.76, 6.75, 45.46], [0.57, 4.98, 45.47], [-3.9, 8.55, 43.8], [0.96, 5.56, 42.13], [-1.15, 6.18, 42.13], [0.85, 3.18, 41.96], [-3.9, 8.55, 40.29], [-4.0, 6.18, 40.13], [0.01, 0.18, 40.13], [-1.05, 8.55, 38.46], [3.41, 4.98, 36.79], [-3.61, 6.75, 36.79], [-5.8, 5.87, 36.62], [-1.04, 8.56, 34.97], [-4.55, 9.44, 34.8], [-3.22, 7.67, 34.8], [-0.1, 5.86, 33.13], [-2.84, 8.24, 31.47], [-4.95, 8.87, 31.47], [-2.95, 5.87, 31.3], [-5.7, 5.91, 29.62], [-2.19, 8.94, 29.49], [1.96, 2.89, 29.45], [2.85, 5.85, 27.75], [-5.5, 8.03, 25.91], [-4.97, 4.52, 26.33], [-3.36, 9.06, 25.77], [0.24, 6.45, 50.45], [0.31, 4.12, 49.92], [-3.55, 3.42, 50.66], [-0.69, 0.68, 49.14], [-0.31, 7.64, 47.41], [0.2, 3.97, 47.44], [-1.99, 3.2, 47.23], [-2.94, 5.87, 45.64], [-6.45, 6.75, 45.46], [-5.12, 4.98, 45.47], [-2.0, 3.18, 43.8], [-4.74, 5.56, 42.13], [-6.85, 6.18, 42.13], [-1.05, 8.55, 41.96], [-2.0, 3.18, 40.29], [1.7, 6.18, 40.13], [-1.89, 5.55, 40.13], [0.85, 3.18, 38.46], [-2.28, 4.98, 36.79], [-1.71, 1.38, 36.79], [-0.1, 5.87, 36.62], [0.86, 3.19, 34.97], [-2.66, 4.07, 34.8], [-1.33, 2.3, 34.8], [-5.8, 5.86, 33.13], [-0.94, 2.87, 31.47], [-3.05, 3.5, 31.47], [2.74, 5.87, 31.3], [-0.12, 5.8, 29.64], [-0.19, 3.45, 29.46], [-0.15, 8.16, 29.47], [-2.75, 6.33, 27.58], [-3.78, 2.89, 27.17], [0.58, 4.19, 26.15], [-1.58, 3.37, 26.52]], "largest_force_eV_per_A": 0.044}, "notes_on_the_results": {"warnings": ["The joined cell has rearranged, moving an atom of P in BaAu₂P₄ by 1.3 Å, and another search could end elsewhere.", "Alone, the slab of BaAu₂P₄ has rearranged, moving an atom of Au by 3.4 Å. Its bare levels are that slab's, and the work is measured against it.", "The joined cell is the search's own, and wasn't started again from the lower bare film, so it may not be the lowest. A lower one would have a higher work, and could have another line-up and dipole.", "The comparison with measurements had each search's own bare slabs and joined cell, so it doesn't test a work that is found this way."]}, "run_times": ["structure search with the learned potential PET-MAD and D3 (130 atoms): 289 s on 16 vCPUs (AMD EPYC).", "r²SCAN+rVV10 potentials and edges of a bulk crystal in our DFT code, 2 runs (2 to 14 atoms): 4 to 11 s each on 16 vCPUs (AMD EPYC).", "HSE06 band edges of a bulk crystal in our DFT code, 2 runs (2 to 14 atoms): 9 to 13 s each on 16 vCPUs (AMD EPYC, Intel Xeon).", "r²SCAN+rVV10 relaxation of a slab in our DFT code, 3 runs (60 to 130 atoms): 26 to 585 s each on 16 vCPUs (AMD EPYC, Intel Xeon).", "r²SCAN+rVV10 single point of a slab in our DFT code, 3 runs (60 to 130 atoms): 20 to 200 s each on 16 vCPUs (AMD EPYC, Intel Xeon).", "r²SCAN+rVV10 relaxation of the film that starts from the table's slab in our DFT code (70 atoms): 146 s on 16 vCPUs (Intel Xeon).", "r²SCAN+rVV10 single point of the film that starts from the table's slab in our DFT code (70 atoms): 46 s on 16 vCPUs (Intel Xeon).", "HSE06 band edges of ZnS, at listed points and over the zone, in our DFT code (2 atoms): 8 s on 16 vCPUs (AMD EPYC).", "HSE06 band edges of BaAu₂P₄, at listed points and over the zone, in our DFT code (14 atoms): 24 s on 16 vCPUs (Intel Xeon)."]}